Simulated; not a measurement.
{"material": "amorphous Si₅₃Sr₄₀Sc₇ oxide", "family": "silicate, aluminate and oxynitride glasses", "design": {"Al": 0, "Mg": 0, "Sr": 40, "La": 0, "Y": 0, "Sc": 7, "Ta": 0, "Ti": 0, "nitrogen": 0}, "nominal_atomic_percent": {"Si": 20.66, "Sr": 15.6, "Sc": 2.73, "O": 61.01}, "method": "One small cell of this glass, which a learned potential quenched from the melt. r²SCAN in the DFT code relaxed the atoms without spin, in a cell whose volume the potential had set, and HSE06 was run on the result. A gap lies between a cell's highest filled and lowest empty levels at Γ, so tail and defect states count. The formation energy is from the elements' crystals and O₂ and N₂ molecules, with no correction. The quench is many orders of magnitude faster than any real melt's, and the glass has no hydrogen or pores, so a deposited film may be denser or lighter. This composition may crystallise or unmix when it is really melted.", "check_against_measurements": "None of these values has been checked against measurements.", "atoms_in_the_cell": {"O": 50, "Sc": 2, "Si": 17, "Sr": 13}, "shows_crystalline_order": false, "formation_energy_ev_per_atom": -3.177, "r2scan_gap_ev": 4.667, "hse06_gap_ev": 5.729, "relaxation": {"converged": true, "steps": 5, "energy_change_ev": -0.084, "largest_force_left_ev_per_angstrom": 0.05}, "structure_from_the_learned_potential": {"cubic_cell_side_angstrom": 10.712, "positions_angstrom": {"O": [[1.26, 0.832, 7.539], [8.074, 5.325, 9.313], [9.527, 3.038, 0.752], [9.349, 6.062, 3.491], [5.396, 9.085, 9.462], [0.664, 9.621, 3.527], [9.27, 4.807, 5.893], [8.071, 9.209, 0.146], [3.544, 7.679, 8.287], [0.122, 5.167, 9.588], [7.58, 2.154, 4.988], [5.433, 9.136, 6.848], [3.199, 5.243, 8.137], [2.528, 3.044, 1.505], [3.095, 1.3, 5.537], [6.254, 9.568, 1.94], [9.652, 7.469, 9.258], [5.692, 6.259, 7.498], [5.706, 3.11, 3.268], [3.787, 10.095, 1.399], [2.936, 3.158, 9.615], [7.054, 1.429, 8.717], [4.579, 7.556, 1.251], [8.697, 10.125, 7.696], [5.001, 2.519, 0.453], [3.395, 10.264, 8.105], [8.874, 9.518, 2.709], [9.756, 3.161, 3.329], [9.178, 2.199, 7.372], [5.673, 0.674, 3.939], [7.724, 1.723, 2.293], [7.254, 4.882, 2.188], [9.321, 6.012, 0.876], [8.31, 7.392, 5.7], [3.573, 6.595, 5.892], [0.547, 2.003, 5.297], [7.478, 7.413, 2.169], [1.47, 9.105, 6.47], [0.126, 6.911, 5.474], [4.776, 3.14, 7.536], [9.516, 0.818, 9.623], [4.781, 5.583, 2.982], [0.146, 9.324, 0.896], [2.047, 3.176, 7.19], [4.076, 5.005, 0.515], [2.357, 6.449, 2.026], [6.594, 5.137, 4.792], [4.314, 8.69, 3.633], [1.087, 9.325, 9.029], [10.306, 0.888, 2.089]], "Sc": [[9.859, 9.526, 9.828], [9.485, 2.867, 5.351]], "Si": [[10.43, 9.994, 2.303], [3.905, 6.113, 1.71], [3.364, 3.617, 8.086], [6.078, 4.673, 3.383], [7.734, 8.951, 1.684], [6.718, 1.831, 3.646], [1.784, 1.807, 6.279], [9.457, 5.957, 9.889], [8.563, 0.966, 8.279], [3.651, 3.383, 0.399], [4.501, 9.037, 8.152], [4.106, 6.379, 7.376], [1.794, 10.013, 7.739], [4.717, 8.992, 2.129], [8.375, 6.088, 2.203], [9.34, 2.194, 2.112], [9.381, 6.27, 5.178]], "Sr": [[5.895, 0.319, 10.635], [9.89, 9.413, 5.546], [3.377, 1.234, 3.097], [2.351, 8.513, 0.227], [5.337, 0.914, 6.431], [2.152, 7.825, 4.352], [7.024, 4.254, 7.056], [0.633, 4.612, 1.893], [5.849, 7.465, 5.052], [0.289, 2.72, 9.284], [7.216, 3.492, 0.01], [7.354, 7.926, 8.319], [1.018, 6.757, 7.735]]}}, "structure_relaxed_by_dft": {"cubic_cell_side_angstrom": 10.712, "positions_angstrom": {"O": [[1.246, 0.806, 7.499], [8.129, 5.275, 9.302], [9.517, 3.033, 0.741], [9.32, 6.06, 3.503], [5.389, 9.096, 9.469], [0.623, 9.616, 3.55], [9.263, 4.803, 5.902], [8.073, 9.203, 0.139], [3.536, 7.684, 8.294], [0.162, 5.164, 9.676], [7.576, 2.185, 5.0], [5.429, 9.133, 6.862], [3.21, 5.236, 8.112], [2.519, 3.08, 1.497], [3.119, 1.288, 5.539], [6.242, 9.563, 1.924], [9.664, 7.444, 9.264], [5.694, 6.257, 7.507], [5.687, 3.121, 3.284], [3.784, 10.102, 1.388], [2.932, 3.166, 9.606], [7.095, 1.415, 8.748], [4.548, 7.569, 1.217], [8.685, 10.092, 7.735], [4.981, 2.525, 0.45], [3.39, 10.259, 8.122], [8.85, 9.531, 2.698], [9.764, 3.18, 3.327], [9.208, 2.138, 7.351], [5.696, 0.685, 3.936], [7.726, 1.752, 2.309], [7.239, 4.884, 2.18], [9.308, 6.01, 0.893], [8.299, 7.374, 5.729], [3.585, 6.622, 5.894], [0.577, 2.023, 5.27], [7.465, 7.415, 2.175], [1.481, 9.056, 6.496], [0.114, 6.901, 5.463], [4.792, 3.116, 7.567], [9.575, 0.79, 9.613], [4.767, 5.595, 2.961], [0.146, 9.332, 0.913], [2.066, 3.157, 7.183], [4.071, 5.02, 0.484], [2.355, 6.441, 2.014], [6.585, 5.173, 4.769], [4.308, 8.681, 3.61], [1.076, 9.334, 9.03], [10.291, 0.899, 2.105]], "Sc": [[9.871, 9.525, 9.842], [9.512, 2.879, 5.357]], "Si": [[10.412, 10.004, 2.319], [3.9, 6.122, 1.684], [3.376, 3.61, 8.074], [6.061, 4.69, 3.372], [7.72, 8.944, 1.676], [6.72, 1.861, 3.653], [1.798, 1.795, 6.265], [9.477, 5.942, 9.906], [8.588, 0.938, 8.293], [3.641, 3.401, 0.39], [4.495, 9.039, 8.164], [4.108, 6.391, 7.376], [1.794, 10.004, 7.738], [4.708, 8.99, 2.115], [8.357, 6.082, 2.211], [9.334, 2.212, 2.116], [9.365, 6.267, 5.188]], "Sr": [[5.875, 0.328, 10.633], [9.888, 9.389, 5.58], [3.41, 1.272, 3.095], [2.36, 8.526, 0.203], [5.361, 0.908, 6.425], [2.153, 7.835, 4.364], [7.01, 4.258, 7.017], [0.612, 4.621, 1.85], [5.845, 7.49, 5.049], [0.306, 2.703, 9.289], [7.2, 3.498, 10.703], [7.341, 7.921, 8.338], [1.021, 6.754, 7.724]]}}, "run_times": ["a learned potential's quench at 7 K/ps in LAMMPS, 4 melts to a run, 4 runs (398 to 400 atoms): 2,780 to 4,301 s each on 4 vCPUs (AMD EPYC).", "a learned potential's quench of 6 small cells in LAMMPS (82 atoms): 160 s on 4 vCPUs (AMD EPYC).", "r²SCAN relaxation, 6 runs (77 to 82 atoms): 21 to 58 s each on 16 vCPUs (AMD EPYC).", "r²SCAN single point, 6 runs (77 to 82 atoms): 6 to 9 s each on 16 vCPUs (AMD EPYC).", "HSE06 single point, 6 runs (77 to 82 atoms): 14 to 38 s each on 16 vCPUs (AMD EPYC, Intel Xeon)."]}